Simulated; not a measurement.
{"capacitor": "A film of polar (Pca2₁) Hf₀.₅Zr₀.₅O₂ (001), 8 cation planes thick, at the polar bulk's lattice, between Hf(0001) electrodes, polarised upwards, with one O moved from the film's outermost layer into the electrode at the bottom face", "model": "It's a periodic stack at 0 K, which starts as one domain with abrupt, coherent interfaces, though the search may move their outermost anions. One slab of the electrode joins the film's top to the next image's bottom, which shorts the capacitor. The cell's area is 79.2 Å², each plane has 6 of the film's cations, and the electrodes are strained onto it. The alloy is one ordered arrangement, with the same composition in every layer, so its gap can differ from a random alloy's. Unless a change is named, the film starts stoichiometric, with each face ending in half of a plane of O, one for each outermost cation. Polarisation is counted from the cubic fluorite's, with every O kept between its two planes of cations.", "method": "Plane-wave PAW DFT in VASP 6.6.1 at 520 eV, with 2 irreducible k-points, Gaussian smearing of 0.15 eV and no spin. For each face the learned potential PET-MAD proposed structures, from a basin-hopping search of the registry and the outermost atoms' places, at one orientation of the electrode. Where it found several low ones, they were ranked by three DFT steps each, in a film of 6 cation planes whose middle was held as in the bulk. The whole stack's atoms and its third cell vector were then relaxed in r²SCAN+rVV10, with PET-MAD proposing the steps. Every other method is a single point on that structure. In that relaxed stack PET-MAD tried 18 anions to take and 24 places for the atom. After three DFT steps its best starts had 0.16 eV, 0.06 eV, 0.29 eV and 0.00 eV over the one that was relaxed in r²SCAN+rVV10, as a neutral cell. The defect repeats every 79 Å² (1.3×10¹⁴ cm⁻²), with its nearest image 5.2 Å away. A defect can trade electrons with the electrodes, and a charged one is then a sheet of charge, which can cost more than a dilute one would. No atom enters or leaves the cell. Where atoms took each other's sites, the defect is given where it ended. The emptied site is carried with the cation planes beside it. The bands' shifts are those of the electrostatic potential at the cations. A barrier is the distance from the Fermi level to the film's band edge, extrapolated to its outermost cations along the straight line of the electrostatic potential at its middle's atoms, whose slope is the field. In a polar (001) fluorite that line is fitted with a tail from each face, which falls to 31% a plane, so its field is the one that the middle would have without the faces' distortions. r²SCAN+rVV10's edges are those of a crystal that repeats the film's middle, on a Γ-centred mesh and without spin–orbit coupling. A layer's offset is null where it lacks a fifth or more of the bulk's anions. The outermost layer has the O on both sides of the outermost cations.", "known_errors": "Against measurements of which electrode takes more oxygen from Hf₀.₅Zr₀.₅O₂, three of four pairs are in the right order, which just misses our mark. TiN rightly comes before RuO₂, Mo and Pt, but W wrongly comes after Pt, by 0.3 eV (9%). Faces of nearly the same energy can have very different barriers, and the search can miss a lower one. Between HfO₂, Hf₀.₅Zr₀.₅O₂ and ZrO₂ on one electrode, beyond the usual shift between those films, 30% of the barriers differed by over 0.25 eV (14% of their mean), and the worst by 2.5 eV, which can reverse the change on switching. So such a difference may come from the face that was found, and not from the film or electrode.", "numerical_checks": "The relaxation took 7 DFT points, and left a largest force of 0.014 eV/Å. A single point with spin ended with no moment over 0.05 µB.", "doubts": ["The electrode is strained by up to 5.1%."], "the_film's_bulk": {"lattice": "stress-free", "atoms_in_its_cell": 12, "that_cell's_r²SCAN+rVV10_edges_A": [5.245, 5.035, 5.057], "angles_deg": [90.0, 90.0, 90.0], "gaps_eV": {"r²SCAN+rVV10": 4.59, "PBEsol": 4.03, "LDA": 3.97, "RPBE": 4.14, "TASK": 5.33, "HSE06": 5.75}, "the_polar_phase's_r²SCAN+rVV10_polarisation_across_the_film_uC_per_cm2": 54.7, "its_PBEsol_optical_permittivity": 5.22}, "the_electrodes": {"crystal": "hcp Hf", "face": "Hf(0001)", "r²SCAN+rVV10_bulk_a_b_c_A": [3.184, 3.184, 5.018], "principal_strains_to_fit_the_film_percent": [-4.9, -5.1], "atomic_planes": 4, "atoms_in_its_first_plane": {"Hf": 10}}, "energy_to_make_it_eV": {"r²SCAN+rVV10": 0.18, "PBEsol": 0.05, "LDA": -0.07, "RPBE": 0.35, "the_methods_agree_in_sign": "no", "PBEsol_on_a_finer_k-mesh": 0.05}, "without_the_defect": {"outcome": "It stays polar, with 109% of the bulk's polarisation across its middle.", "r²SCAN+rVV10_barriers_at_the_bottom_and_top_eV": {"for_electrons": [0.92, 1.48], "for_holes": [3.7, 3.14]}, "r²SCAN+rVV10_upward_field_MV_per_cm": 3.2}, "r²SCAN+rVV10_surroundings": {"the_emptied_site": {"height_above_the_bottom_cation_plane_A": -1.46, "its_nearest_atoms_before_A": "Zr 2.15; Hf 2.15; Hf 2.18; Hf 2.34; O 2.75; Hf 2.84; O 2.88; O 2.90", "and_after_A": "Hf 2.01; Zr 2.16; Hf 2.20; Hf 2.35; O 2.72; Hf 2.82; O 2.89; O 2.90"}, "the_moved_or_added_atom": {"height_above_the_bottom_cation_plane_A": -4.11, "its_nearest_atoms_A": "Hf 2.17; Hf 2.18; Hf 2.19; Hf 2.19; Hf 2.19; Hf 2.21", "Bader_charge_e": -1.47, "depth_past_the_electrode's_first_plane_of_metal_A": 1.23}, "electrons_that_the_electrode's_own_atoms_gain_at_the_bottom_and_top_by_Bader": [-0.41, -0.1], "cation_planes_from_the_bottom": {"height_A": [0.0, 2.49, 5.02, 7.54, 10.07, 12.59, 15.1, 17.57], "cations'_offset_above_their_layer's_anions_A": [null, 0.3, 0.31, 0.31, 0.31, 0.32, 0.32, null], "that_offset_in_the_bulk_A": [0.29, 0.29, 0.29, 0.29, 0.29, 0.29, 0.29, 0.29], "states_at_the_Fermi_level_per_eV_and_cation": [0.1, 0.0049, 0.00046, 6e-05, 0.00014, 0.0018, 0.021, 0.27], "cations'_mean_Bader_charge_e": [2.22, 2.67, 2.67, 2.67, 2.67, 2.67, 2.66, 2.07], "that_offset_without_the_defect_A": [null, 0.3, 0.31, 0.31, 0.32, 0.32, 0.32, null], "the_defect's_shift_of_the_bands_against_the_Fermi_level_eV": [0.15, 0.05, 0.04, 0.03, 0.02, 0.01, 0.0, 0.0]}}, "r²SCAN+rVV10_structure": {"formula": "O96Hf64Zr24", "cell_A": [[5.245, 0.0, 0.0], [0.005, 15.105, 0.0], [2.451, 1.014, 30.906]], "only_these_atoms_are_printed": "those within 4.5 Å of the defect", "the_emptied_site_x_y_z_A": [4.01, 8.38, -1.46], "atoms_x_y_z_A": "Hf 3.21 0.56 -8.17; Hf 0.57 2.07 -7.94; Hf 3.15 3.61 -7.94; Hf 2.33 14.16 -5.51; Hf 2.33 5.17 -5.46; Hf 4.91 0.55 -5.43; Hf 2.29 2.06 -5.40; Hf 4.98 3.61 -5.37; Hf 4.92 6.64 -5.36; Hf 4.94 9.60 -5.30; Hf 2.29 8.13 -5.27; O 4.05 2.08 -4.11; Hf 0.66 11.18 -3.02; Hf 0.60 14.19 -3.00; Hf 0.59 5.15 -2.94; Hf 3.17 3.69 -2.92; Hf 3.21 6.63 -2.81; Hf 3.19 9.64 -2.80; Hf 0.55 2.11 -2.75; Hf 3.16 0.64 -2.74; Hf 0.54 8.10 -2.73; O 4.19 11.25 -1.69; O 1.40 0.45 -1.50; O 3.97 14.14 -1.43; O 1.33 9.75 -1.39; Hf 5.08 0.44 -0.05; Zr 2.49 3.05 -0.01; Hf 5.09 5.57 -0.01; Zr 2.44 8.16 0.01; Hf 5.11 10.51 0.03; O 3.40 6.51 0.68; O 0.75 7.18 0.74; O 3.39 11.53 0.79; O 4.04 9.13 1.15; O 1.39 9.55 1.25; Hf 0.18 8.18 2.52"}, "run_times": ["r²SCAN+rVV10 relaxation of the film's bulk crystal in VASP (12 atoms): 974 s on 32 vCPUs (AMD EPYC).", "r²SCAN+rVV10, PBEsol, LDA, RPBE, TASK band edges of the film's bulk crystal in VASP (12 atoms): 110 s on 32 vCPUs (AMD EPYC).", "HSE06 band edges of the film's bulk crystal in VASP (12 atoms): 2,856 s on 32 vCPUs (AMD EPYC).", "r²SCAN+rVV10 Berry phases and PBEsol optical permittivity of the film's bulk crystal in VASP (12 atoms): 1,084 s on 32 vCPUs (AMD EPYC).", "r²SCAN+rVV10 relaxation of an electrode's bulk crystal in VASP (2 atoms): 401 s on 16 vCPUs (AMD EPYC).", "search for an interface's structure with the learned potential PET-MAD, 2 runs (112 atoms): 634 to 676 s each on 32 vCPUs (AMD EPYC, Intel Xeon).", "first relaxation of a capacitor with the learned potential PET-MAD, 8 runs (148 to 184 atoms): 14 to 30 s each on 8 vCPUs (AMD EPYC).", "r²SCAN+rVV10 relaxation of a capacitor in VASP, with steps from PET-MAD, 14 runs (148 to 184 atoms): 1,687 to 8,074 s each on 32 vCPUs (AMD EPYC, Intel Xeon).", "search for a defect's site with the learned potential PET-MAD (184 atoms): 258 s on 32 vCPUs (Intel Xeon).", "r²SCAN+rVV10 relaxation of a capacitor in VASP, with no result: 1,896 s on 32 vCPUs (AMD EPYC).", "r²SCAN+rVV10 relaxation of a capacitor in VASP, with steps from PET-MAD (184 atoms): 2,827 s on 60 vCPUs (AMD EPYC).", "r²SCAN+rVV10 single point of a capacitor in VASP, with Bader charges by critic2, 2 runs (184 atoms): 2,524 to 2,980 s each on 32 vCPUs (AMD EPYC, Intel Xeon).", "PBEsol, LDA, RPBE single points of a capacitor in VASP, 2 runs (184 atoms): 2,536 to 2,792 s each on 32 vCPUs (AMD EPYC, Intel Xeon).", "PBEsol single point of a capacitor in VASP, 2 runs (184 atoms): 1,416 to 1,684 s each on 32 vCPUs (AMD EPYC).", "r²SCAN+rVV10 single point of a capacitor with spin in VASP, 2 runs (184 atoms): 4,447 to 5,317 s each on 32 vCPUs (AMD EPYC).", "TASK single point of a capacitor in VASP (184 atoms): 2,348 s on 32 vCPUs (AMD EPYC).", "r²SCAN+rVV10 band edges and Berry phase of a crystal that repeats the film's middle in VASP (12 atoms): 121 s on 32 vCPUs (Intel Xeon)."]}